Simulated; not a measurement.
{"material": "P2₁/m TaS₃(10-1) on P6₃mc CdS(11-20)", "family": "metals on semiconductors and insulators", "design": {"substrate": "CdS", "film": "TaS3", "fit": 1}, "method": "One abrupt interface between two stoichiometric slabs in vacuum, at 0 K, with the film strained to the substrate. Indices are on the axes of each space group's standard setting. Each crystal was relaxed beforehand in r²SCAN+rVV10 in VASP. The learned potential PET-MAD ranked its faces and endings, and with D3 chose the arrangement, and but for magnetic metals and some other magnets set the film's thinning and inner displacements and each slab's far face, which DFT holds as they are. r²SCAN+rVV10 in our DFT code (PAW, 480 eV, dipole correction) relaxed up to 6 Å on each side of the interface, and the same atoms of each slab alone, for up to three pairs of endings. The values are those of the pair with the highest work of separation less the cost of its two cuts, which is the potential's less what the bare slabs gain in DFT. Band edges are those of the unstrained bulk crystals in HSE06, plus any spin–orbit shift from r²SCAN in VASP, lined up by the atoms' potentials in each slab's middle, and followed to the interface along any field there.", "check_against_measurements": {"summary": "The barriers were compared with published measurements on 249 pairs, whatever face was measured and with a pair's two barriers related by its measured gap, and were 0.45 eV off for electrons and 0.53 for holes (root mean square), with the largest misses on wide gaps. Their differences between two substrates under one metal beat predicting none, though for electrons only narrowly without the gaps of over 5 eV, but those between two metals on one substrate didn't: they were 0.44 eV off against 0.38, though 70% of those measured at 0.2 eV or more had the right sign. The works were compared with those of 62 pairs, mostly from liquid drops on ceramics or glass and then raised by 28% (the median by which the solid metals' calculated surface energies exceed their liquids' measured surface tensions), and were 0.76 J/m² too high on average, most of all on nitrides, SiC and diamond, and their differences were worse than predicting none (1.04 against 0.54 J/m²). The dipole is unchecked. Where two metals' barriers were calculated to differ by 0.65 eV or more, the measured difference was typically a third of that, so a ranking of metals is the calculation's, and may not hold in real contacts. The 25 electron barriers that were calculated at 0.6 eV or less, with 1.5 eV or more for holes, were 0.5 eV too low on average. About a fifth of the library was added after this comparison: most of its magnets, ordered alloys and semimetals, every crystal of over 24 atoms, and those with Pr, Nd or a noble gas. Eleven electron barriers with those metals, seven of them Cr's, were then 0.77 eV off, or 0.43 without Cr on BN, which was 2.2 eV too low. Three more were stopped unfinished.", "properties": {"electron barrier": {"bar": "missed, with an error in a change of substrate of 0.63 eV, against a bar of 0.40 and 1.31 for predicting no change", "least_change_taken_as_resolved": "0.65 eV"}, "hole barrier": {"bar": "missed, with an error in a change of substrate of 0.80 eV, against a bar of 0.40 and 1.71 for predicting no change", "least_change_taken_as_resolved": "0.8 eV"}}, "failed": {"a barrier's change between two metals on one substrate": "an error of 0.44 eV, against a bar of 0.40 and 0.38 for predicting no change", "work of separation": "an error in a change of 1.04 J/m², against a bar of 0.45 and 0.54 for predicting no change"}}, "known_limit": "Against measurements of liquid metals on crystals with a gap, this method's works of separation did worse than predicting no change. They are those of ideal, clean faces, and can be many times the measured ones, above all on diamond, SiC and nitrides.", "warnings": ["Nothing tests how far the two crystals would react in time, or whether this interface could be grown. Other faces, endings or oxygen contents can give very different values."], "substrate": {"formula": "CdS", "space_group": "P6_3mc", "lattice_lengths_A": [4.149, 4.149, 6.761], "face": "(11-20)", "cells_in_the_ending": 1, "outer_planes_before_relaxing": "Cd₂S₂, Cd₂S₂ at 2.1 Å", "on_the_relaxed_bare_face": "each element's outermost atom lies at a depth of 0.0 Å for S and 0.6 Å for Cd", "hse06_gap_eV": 2.19, "r2scan_rvv10_gap_without_spin_orbit_coupling_eV": 1.59, "spin_orbit_coupling_included": true, "bare_ionisation_energy_eV": 6.67, "bare_electron_affinity_eV": 4.48}, "film": {"formula": "TaS3", "space_group": "P2_1/m", "lattice_lengths_A": [9.538, 3.348, 14.719], "face": "(10-1)", "cells_in_the_ending": 1, "outer_planes_before_relaxing": "S, S₃ at 0.7 Å, S at 1.0 Å, S at 1.4 Å", "on_the_relaxed_bare_face": "each element's outermost atom lies at a depth of 0.0 Å for S and 1.9 Å for Ta", "note": "The lattice lengths are the unstrained crystal's, and the bare levels the strained film's.", "bare_work_function_eV": 4.88}, "fit": "2 cells of TaS₃(10-1) on 2 of CdS(11-20), with [010] along [0001], in 97.2 Å² and 168 atoms; the film is strained by +1.0% and −3.8% in the plane and +0.7% along its normal", "values": {"electron_barrier_eV": 0.62, "hole_barrier_eV": 1.57, "work_of_separation_J_per_m2": 0.29, "shortest_distance_across_A": 3.09, "interface_dipole_eV": -0.22}, "standard_errors": {}, "definitions": {"electron_barrier_eV": "The substrate's conduction edge less the Fermi level.", "hole_barrier_eV": "The Fermi level less the substrate's valence edge.", "work_of_separation_J_per_m2": "The energy to part the interface into two relaxed slabs, with the film still strained.", "shortest_distance_across_A": "The shortest distance between an atom of the substrate and one of the film.", "interface_dipole_eV": "How far joining raises the film's levels against the substrate's, from where a common vacuum level puts them."}, "search": ["the learned potential PET-MAD, with D3's dispersion, relaxed 32 placings, and has a work of separation of 0.29 J/m² for this one", "CdS ends, before relaxing and in one cell of its face, in Cd₂S₂, Cd₂S₂ at 2.1 Å", "TaS₃ ends, before relaxing and in one cell of its face, in S, S₃ at 0.7 Å, S at 1.0 Å, S at 1.4 Å"], "other_endings": [], "bonding": "shortest distance across 3.09 Å (S–S, the film's atom first); contacts within 1.17 times their covalent radii and 0.7 Å of both atoms' shortest: none", "structure": {"cell_A": [[6.761, 0.0, 0.0], [0.0, 14.373, 0.0], [0.0, 0.0, 50.4]], "symbols": "Cd Cd S S Cd Cd S S Cd Cd S S Cd Cd S S Cd Cd S S Cd Cd S S Cd Cd S S Cd Cd S S Cd Cd S S Cd Cd S S Cd Cd S S Cd Cd S S Cd Cd S S Cd Cd S S Cd Cd S S Cd Cd S S Cd Cd S S Cd Cd S S S S S S S S Ta Ta Ta S S S S S S Ta Ta Ta S S S S S S S S S S S S Ta Ta Ta S S S S S S Ta Ta Ta S S S S S S S S S S S S Ta Ta Ta S S S S S S Ta Ta Ta S S S S S S S S S S S S Ta Ta Ta S S S S S S Ta Ta Ta S S S S S S", "substrate_atoms": 72, "positions_from_the_learned_potential_A": [[6.43, 4.38, 8.14], [3.05, 2.8, 8.14], [4.12, 4.92, 7.53], [0.74, 2.27, 7.52], [6.75, 1.17, 9.65], [3.37, 6.02, 9.65], [4.19, 1.24, 9.75], [0.81, 5.95, 9.75], [6.74, 4.77, 11.84], [3.36, 2.42, 11.84], [4.19, 4.81, 11.77], [0.81, 2.37, 11.77], [0.0, 1.2, 13.87], [3.38, 5.99, 13.87], [4.22, 1.2, 13.87], [0.84, 5.99, 13.87], [0.0, 4.79, 15.94], [3.38, 2.4, 15.94], [4.22, 4.79, 15.94], [0.84, 2.4, 15.94], [0.0, 1.2, 18.01], [3.38, 5.99, 18.01], [4.22, 1.2, 18.01], [0.84, 5.99, 18.01], [6.76, 4.78, 20.07], [3.38, 2.37, 20.08], [4.21, 4.77, 20.07], [0.82, 2.38, 20.1], [6.74, 1.19, 22.19], [3.37, 6.01, 22.13], [4.18, 1.24, 22.21], [0.81, 5.94, 22.17], [6.46, 4.51, 23.95], [3.1, 2.84, 23.84], [4.1, 5.02, 24.29], [0.75, 2.32, 24.28], [6.43, 11.57, 8.14], [3.05, 9.99, 8.14], [4.12, 12.1, 7.53], [0.74, 9.46, 7.52], [6.75, 8.35, 9.65], [3.37, 13.21, 9.65], [4.19, 8.43, 9.75], [0.81, 13.13, 9.75], [6.74, 11.95, 11.84], [3.36, 9.6, 11.84], [4.19, 12.0, 11.77], [0.81, 9.56, 11.77], [0.0, 8.38, 13.87], [3.38, 13.18, 13.87], [4.22, 8.38, 13.87], [0.84, 13.18, 13.87], [0.0, 11.98, 15.94], [3.38, 9.58, 15.94], [4.22, 11.98, 15.94], [0.84, 9.58, 15.94], [0.0, 8.38, 18.01], [3.38, 13.18, 18.01], [4.22, 8.38, 18.01], [0.84, 13.18, 18.01], [6.75, 11.97, 20.06], [3.37, 9.63, 20.03], [4.2, 12.02, 20.12], [0.82, 9.58, 20.1], [0.01, 8.34, 22.19], [3.38, 13.2, 22.25], [4.21, 8.4, 22.08], [0.81, 13.16, 22.16], [6.48, 11.58, 23.75], [3.09, 9.88, 23.73], [4.14, 12.02, 24.33], [0.77, 9.44, 24.31], [6.11, 3.96, 42.88], [1.04, 13.03, 42.12], [1.04, 10.58, 42.1], [1.04, 1.39, 42.03], [1.04, 8.35, 41.87], [6.11, 5.51, 41.5], [1.04, 3.72, 41.01], [6.11, 14.33, 40.82], [6.12, 9.58, 40.51], [6.11, 11.97, 39.66], [6.11, 2.47, 39.69], [6.11, 7.3, 39.35], [1.04, 14.34, 38.96], [1.04, 4.82, 38.65], [1.04, 9.67, 38.65], [1.04, 12.06, 37.81], [1.04, 7.31, 37.49], [6.11, 3.56, 37.33], [1.04, 1.78, 36.84], [6.11, 13.28, 36.45], [6.11, 5.88, 36.27], [6.11, 11.09, 36.21], [6.11, 8.61, 36.19], [1.04, 3.35, 35.48], [6.11, 0.79, 33.83], [1.04, 9.89, 33.12], [1.04, 7.42, 33.08], [1.04, 12.62, 33.02], [1.05, 5.22, 32.85], [6.11, 2.35, 32.45], [1.04, 0.57, 31.98], [6.11, 11.19, 31.81], [6.11, 6.44, 31.49], [6.11, 8.83, 30.65], [6.11, 13.68, 30.66], [6.12, 4.16, 30.34], [1.04, 11.19, 29.95], [1.05, 1.66, 29.61], [1.04, 6.54, 29.64], [1.04, 8.93, 28.8], [1.05, 4.16, 28.48], [6.12, 0.4, 28.28], [1.06, 12.98, 27.83], [6.1, 10.16, 27.43], [6.12, 2.72, 27.3], [6.11, 8.01, 27.18], [6.13, 5.45, 27.18], [1.04, 0.12, 26.39], [2.73, 3.96, 42.88], [4.42, 13.03, 42.12], [4.42, 10.58, 42.1], [4.42, 1.39, 42.03], [4.42, 8.35, 41.87], [2.73, 5.51, 41.5], [4.42, 3.72, 41.01], [2.73, 14.33, 40.82], [2.73, 9.58, 40.51], [2.73, 11.97, 39.66], [2.73, 2.47, 39.69], [2.73, 7.3, 39.35], [4.42, 14.34, 38.96], [4.42, 4.82, 38.65], [4.42, 9.67, 38.65], [4.42, 12.06, 37.81], [4.42, 7.31, 37.49], [2.73, 3.56, 37.33], [4.42, 1.78, 36.84], [2.73, 13.28, 36.45], [2.73, 5.88, 36.27], [2.73, 11.09, 36.21], [2.73, 8.61, 36.19], [4.42, 3.35, 35.48], [2.73, 0.79, 33.83], [4.42, 9.89, 33.12], [4.42, 7.42, 33.08], [4.42, 12.62, 33.02], [4.43, 5.22, 32.85], [2.73, 2.35, 32.45], [4.42, 0.57, 31.98], [2.73, 11.19, 31.81], [2.73, 6.44, 31.49], [2.73, 8.83, 30.65], [2.74, 13.68, 30.66], [2.74, 4.16, 30.35], [4.42, 11.21, 29.94], [4.42, 1.65, 29.61], [4.43, 6.53, 29.63], [4.42, 8.93, 28.81], [4.43, 4.15, 28.48], [2.73, 0.4, 28.27], [4.43, 13.0, 27.76], [2.72, 10.15, 27.42], [2.74, 2.72, 27.26], [2.73, 7.98, 27.18], [2.73, 5.46, 27.24], [4.44, 0.23, 26.44]], "relaxed_positions_A": [[6.43, 4.38, 8.14], [3.05, 2.8, 8.14], [4.12, 4.92, 7.53], [0.74, 2.27, 7.52], [6.75, 1.17, 9.65], [3.37, 6.02, 9.65], [4.19, 1.24, 9.75], [0.81, 5.95, 9.75], [6.74, 4.77, 11.84], [3.36, 2.42, 11.84], [4.19, 4.81, 11.77], [0.81, 2.37, 11.77], [0.0, 1.2, 13.87], [3.38, 5.99, 13.87], [4.22, 1.2, 13.87], [0.84, 5.99, 13.87], [0.0, 4.79, 15.94], [3.38, 2.4, 15.94], [4.22, 4.79, 15.94], [0.84, 2.4, 15.94], [0.0, 1.2, 18.01], [3.38, 5.99, 18.01], [4.22, 1.2, 18.01], [0.84, 5.99, 18.01], [6.76, 4.78, 20.07], [3.37, 2.37, 20.09], [4.21, 4.77, 20.06], [0.83, 2.38, 20.09], [6.74, 1.2, 22.19], [3.37, 6.01, 22.11], [4.18, 1.24, 22.22], [0.82, 5.95, 22.16], [6.49, 4.53, 23.97], [3.13, 2.84, 23.88], [4.12, 5.03, 24.27], [0.77, 2.33, 24.27], [6.43, 11.57, 8.14], [3.05, 9.99, 8.14], [4.12, 12.1, 7.53], [0.74, 9.46, 7.52], [6.75, 8.35, 9.65], [3.37, 13.21, 9.65], [4.19, 8.43, 9.75], [0.81, 13.13, 9.75], [6.74, 11.95, 11.84], [3.36, 9.6, 11.84], [4.19, 12.0, 11.77], [0.81, 9.56, 11.77], [0.0, 8.38, 13.87], [3.38, 13.18, 13.87], [4.22, 8.38, 13.87], [0.84, 13.18, 13.87], [0.0, 11.98, 15.94], [3.38, 9.58, 15.94], [4.22, 11.98, 15.94], [0.84, 9.58, 15.94], [0.0, 8.38, 18.01], [3.38, 13.18, 18.01], [4.22, 8.38, 18.01], [0.84, 13.18, 18.01], [6.75, 11.98, 20.06], [3.37, 9.64, 20.03], [4.2, 12.03, 20.12], [0.83, 9.58, 20.09], [0.01, 8.34, 22.17], [3.38, 13.2, 22.26], [4.22, 8.4, 22.08], [0.82, 13.16, 22.16], [6.49, 11.58, 23.77], [3.11, 9.87, 23.77], [4.14, 12.01, 24.33], [0.77, 9.43, 24.3], [6.11, 3.95, 42.89], [1.03, 13.02, 42.13], [1.04, 10.57, 42.11], [1.04, 1.38, 42.04], [1.04, 8.34, 41.88], [6.11, 5.51, 41.51], [1.04, 3.72, 41.02], [6.11, 14.33, 40.83], [6.11, 9.57, 40.52], [6.11, 11.96, 39.67], [6.11, 2.46, 39.7], [6.11, 7.3, 39.36], [1.04, 14.34, 38.97], [1.04, 4.82, 38.66], [1.04, 9.67, 38.66], [1.04, 12.05, 37.82], [1.04, 7.31, 37.5], [6.11, 3.56, 37.34], [1.04, 1.77, 36.86], [6.11, 13.27, 36.46], [6.11, 5.87, 36.28], [6.11, 11.08, 36.22], [6.11, 8.6, 36.2], [1.04, 3.34, 35.49], [6.11, 0.78, 33.84], [1.04, 9.88, 33.13], [1.04, 7.42, 33.09], [1.04, 12.61, 33.03], [1.04, 5.21, 32.86], [6.11, 2.35, 32.46], [1.04, 0.56, 31.99], [6.11, 11.18, 31.82], [6.11, 6.44, 31.5], [6.11, 8.83, 30.65], [6.11, 13.67, 30.67], [6.11, 4.15, 30.34], [1.04, 11.21, 29.97], [1.05, 1.65, 29.62], [1.04, 6.54, 29.64], [1.04, 8.95, 28.81], [1.04, 4.14, 28.48], [6.12, 0.39, 28.3], [1.04, 12.96, 27.83], [6.1, 10.18, 27.41], [6.11, 2.7, 27.29], [6.1, 8.05, 27.17], [6.12, 5.45, 27.2], [1.03, 0.11, 26.4], [2.73, 3.95, 42.89], [4.41, 13.02, 42.13], [4.42, 10.57, 42.11], [4.42, 1.38, 42.04], [4.42, 8.34, 41.88], [2.73, 5.51, 41.51], [4.42, 3.72, 41.02], [2.73, 14.33, 40.83], [2.73, 9.57, 40.52], [2.73, 11.96, 39.67], [2.73, 2.46, 39.7], [2.73, 7.3, 39.36], [4.42, 14.34, 38.97], [4.42, 4.82, 38.66], [4.42, 9.67, 38.66], [4.42, 12.05, 37.82], [4.42, 7.31, 37.5], [2.73, 3.56, 37.34], [4.42, 1.77, 36.86], [2.73, 13.27, 36.46], [2.73, 5.87, 36.28], [2.73, 11.08, 36.22], [2.73, 8.6, 36.2], [4.42, 3.34, 35.49], [2.73, 0.78, 33.84], [4.42, 9.88, 33.13], [4.42, 7.42, 33.09], [4.42, 12.61, 33.03], [4.42, 5.21, 32.86], [2.73, 2.35, 32.46], [4.42, 0.56, 31.99], [2.73, 11.18, 31.82], [2.73, 6.44, 31.5], [2.72, 8.83, 30.65], [2.73, 13.67, 30.67], [2.73, 4.14, 30.35], [4.42, 11.22, 29.95], [4.42, 1.64, 29.62], [4.42, 6.54, 29.64], [4.41, 8.95, 28.82], [4.42, 4.14, 28.48], [2.73, 0.39, 28.29], [4.42, 12.98, 27.76], [2.73, 10.17, 27.39], [2.73, 2.7, 27.27], [2.73, 8.03, 27.18], [2.72, 5.45, 27.24], [4.43, 0.2, 26.44]], "largest_force_eV_per_A": 0.053}, "run_times": ["structure search with the learned potential PET-MAD and D3 (168 atoms): 348 s on 16 vCPUs (AMD EPYC).", "r²SCAN+rVV10 potentials and edges of a bulk crystal in our DFT code (4 atoms): 5 s on 16 vCPUs (Intel Xeon).", "HSE06 band edges of a bulk crystal in our DFT code (4 atoms): 23 s on 16 vCPUs (Intel Xeon).", "r²SCAN+rVV10 relaxation of a slab in our DFT code, 3 runs (72 to 168 atoms): 50 to 391 s each on 16 vCPUs (AMD EPYC, Intel Xeon).", "r²SCAN+rVV10 single point of a slab in our DFT code, 3 runs (72 to 168 atoms): 56 to 367 s each on 16 vCPUs (AMD EPYC)."]}